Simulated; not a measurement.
{"formula": "TaRuBe", "space_group": "P-62m", "property": "Bader charges", "method": {"name": "r²SCAN, with Bader's analysis of the density", "program": "our DFT code", "known_error": "In our tests on over 100 crystals, our DFT code's and VASP's mean charges of an element differed by 0.01 e in the median, and by about 0.3 e at most, in perchlorates, where our DFT code's match a calculation with all the electrons."}, "notes": ["Sites are numbered by element in the order of the structure's list, and are given only where an element's atoms differ by 0.05 e or more.", "A Bader charge is not an oxidation state: in a salt it's usually smaller, and in an alloy it also counts how the atoms share the space.", "Our own script averages the atoms' charges, and gives any maximum of the density on a bond between two like atoms of a non-metal or metalloid to those atoms.", "Electrons between the atoms, as in an electride, count as an atom's unless the density has a maximum there.", "The values leave out spin–orbit coupling."], "structure": {"cell": {"a": 6.542, "c": 3.132}, "sites": [["Ta", "3f", 0.4082, 0, 0], ["Ru", "3g", 0.7452, 0, 0.5], ["Be", "1a", 0, 0, 0], ["Be", "2d", "1/3", "2/3", 0.5]], "relaxed_in": "r²SCAN", "starting_structure": "a guess, made by putting other elements into another crystal's structure, and relaxing or resizing it with learned potentials"}, "values": {"mean_charges_e": {"Ta": 1.12, "Ru": -2.28, "Be": 1.15}, "charges_of_unlike_sites_e": {"Be1": 1.49, "Be2": 0.98}, "mean_basin_volumes_Å3": {"Ta": 14.0, "Ru": 21.3, "Be": 3.4}}, "ground_state": {"method": "r²SCAN", "program": "our DFT code", "energy_above_hull_meV_per_atom": 0, "magnetic_order": "none"}, "run_times": {"this_property": ["Our DFT code, r²SCAN single point with Bader charges (9 atoms, 1,024 k-points): 80 s on 4 vCPUs (Intel Xeon)."]}}